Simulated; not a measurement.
{"formula": "(H3O)Sc(H5O2)F5·2H2O", "space_group": "Pc", "property": "orbital make-up of the electronic states", "method": {"name": "r²SCAN+rVV10, with Löwdin's projections of the states", "program": "our DFT code", "known_error": "In our tests on 61 crystals, our DFT code and VASP agreed within 0.05 eV on a centre and 1 point on a share nine times in ten, but another choice of orbitals often changes a share by 10 to 60% of itself, and typically moves a centre by 0.1 eV, or by 0.3 for an early metal's d and 0.7 for a metal's p."}, "notes": ["Our DFT code projects the states on free atoms' orbitals, made orthogonal by Löwdin's method, and our own script averages over energy, so counts and shares are approximate.", "A shell's centre is the mean energy of the middle 80% of its filled states, over all its element's atoms, and its marks are the means around their 10% and 90% points. Its count includes its share of the bonds, so a formally empty shell has one too.", "What a shell has below the lowest energy that is counted, as in the 2s bands of N, O and F, is left out, so its count can be short.", "Energies are from the valence-band top, and states are counted down to −12 eV. A shell may have gaps between its marks, so its centre is a mean and needn't be a level. Weight in a distant band can pull a mark far out, and the centre too.", "The shares of the highest filled and the lowest empty state are means over any states that are degenerate with them. Those within 0.3 eV can differ, since a flatter band nearby can outweigh that state.", "The rest of the states lies in shells that aren't named, such as most elements' outer s, or in no orbital, as between the atoms. Most metals' empty p shells aren't projected on, so their neighbours' counts and shares take in part of that weight.", "The d shell of Sc is wide enough to take in part of the neighbours' states, so its weight in the filled states can be too high.", "The remaining notes are on the crystal's structure and ground state.", "The gap in r²SCAN+rVV10 is typically 20 to 30% too narrow, by our tests."], "values": {"filled_shells": {"Sc 3d": {"electrons_per_atom": 1.0, "centre_eV": -2.63, "lower_mark_eV": -3.8, "upper_mark_eV": -1.7}, "O 2p": {"electrons_per_atom": 5.0, "centre_eV": -3.13, "lower_mark_eV": -6.7, "upper_mark_eV": -0.3}, "H 1s": {"electrons_per_atom": 0.4, "centre_eV": -6.15, "lower_mark_eV": -6.9, "upper_mark_eV": -3.6}, "F 2p": {"electrons_per_atom": 5.6, "centre_eV": -1.89, "lower_mark_eV": -3.4, "upper_mark_eV": -1.0}}, "shares_within_0.3_eV_of_the_valence_band_top_percent": {"O 2p": 96, "F 2p": 3, "the rest": 1}, "shares_within_0.3_eV_of_the_conduction_band_bottom_percent": {"Sc 3d": 92, "F 2p": 6, "the rest": 1}, "shares_of_the_highest_filled_state_percent": {"O 2p": 96, "F 2p": 3, "the rest": 1}, "shares_of_the_lowest_empty_state_percent": {"Sc 3d": 94, "F 2p": 5, "the rest": 1}}, "structure": {"cell": {"a": 7.83, "b": 4.033, "c": 13.546, "beta": 107.16}, "sites": [["Sc", "2a", -0.0005, 0.0027, -0.0011], ["O", "2a", 0.1466, 0.3973, 0.7797], ["O", "2a", 0.4656, 0.3278, 0.168], ["O", "2a", 0.4969, 0.3541, 0.5068], ["O", "2a", 0.5252, 0.3259, 0.8246], ["O", "2a", 0.8453, 0.3969, 0.217], ["H", "2a", 0.1711, 0.2458, 0.7282], ["H", "2a", 0.1707, 0.2644, 0.8438], ["H", "2a", 0.3486, 0.2081, 0.1551], ["H", "2a", 0.3939, 0.2055, 0.4799], ["H", "2a", 0.4731, 0.4569, 0.1049], ["H", "2a", 0.4919, 0.4778, 0.2364], ["H", "2a", 0.5178, 0.4363, 0.8876], ["H", "2a", 0.6031, 0.2114, 0.5283], ["H", "2a", 0.6411, 0.2127, 0.8404], ["H", "2a", 0.8262, 0.2586, 0.1537], ["H", "2a", 0.8281, 0.2436, 0.271], ["H", "2a", 0.9908, 0.4999, 0.2469], ["F", "2a", 0.1811, 0.0068, 0.1398], ["F", "2a", 0.2074, 0.0237, 0.9415], ["F", "2a", 0.7951, 0.0179, 0.0599], ["F", "2a", 0.8259, 0.0024, 0.8575], ["F", "2a", 1.0004, 0.4952, 0.501]], "relaxed_in": "r²SCAN+rVV10", "starting_structure": "a guess, made by putting other elements into another crystal's structure, and relaxing or resizing it with learned potentials"}, "ground_state": {"method": "r²SCAN+rVV10", "program": "our DFT code", "energy_above_hull_meV_per_atom": 0, "magnetic_order": "none"}, "run_times": {"this_property": ["Our DFT code, r²SCAN+rVV10 single point with density of states (46 atoms, 72 k-points, 560-point k-mesh for the density of states): 3.3 min on 16 vCPUs (Intel Xeon)."]}}